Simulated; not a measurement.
{"formula": "SrRhF5", "space_group": "P2_1/c", "property": "orbital make-up of the electronic states", "method": {"name": "r²SCAN, with Löwdin's projections of the states", "program": "our DFT code", "known_error": "In our tests on 61 crystals, our DFT code and VASP agreed within 0.05 eV on a centre and 1 point on a share nine times in ten, but another choice of orbitals often changes a share by 10 to 60% of itself, and typically moves a centre by 0.1 eV, or by 0.3 for an early metal's d and 0.7 for a metal's p."}, "notes": ["Our DFT code projects the states on free atoms' orbitals, made orthogonal by Löwdin's method, and our own script averages over energy, so counts and shares are approximate.", "A shell's centre is the mean energy of the middle 80% of its filled states, over all its element's atoms, and its marks are the means around their 10% and 90% points. Its count includes its share of the bonds, so a formally empty shell has one too.", "What a shell has below the lowest energy that is counted, as in the 2s bands of N, O and F, is left out, so its count can be short.", "Energies are from the valence-band top, and states are counted down to −12 eV. A shell may have gaps between its marks, so its centre is a mean and needn't be a level. Weight in a distant band can pull a mark far out, and the centre too.", "The shares of the highest filled and the lowest empty state are means over any states that are degenerate with them. Those within 0.3 eV can differ, since a flatter band nearby can outweigh that state.", "The rest of the states lies in shells that aren't named, such as most elements' outer s, or in no orbital, as between the atoms. Most metals' empty p shells aren't projected on, so their neighbours' counts and shares take in part of that weight.", "The empty d shell of Sr is projected on for the shares, and not for the counts.", "The d shell of Sr is wide enough to take in part of the neighbours' states, so its weight in the filled states can be too high.", "The remaining notes are on the crystal's structure and ground state.", "In our tests on compounds of Rh, Ir, Pd, Pt or Au with oxygen or a halogen, the gap in r²SCAN was typically 30 to 50% narrower than HSE06's, which may itself be too wide."], "structure": {"cell": {"a": 7.119, "b": 7.275, "c": 14.699, "beta": 95.84}, "sites": [["Sr", "4e", -0.0011, 0.1593, 0.1378], ["Sr", "4e", 0.3214, 0.164, 0.414], ["Rh", "4e", 0.1838, 0.6857, 0.1294], ["Rh", "4e", 0.4953, 0.6117, 0.336], ["F", "4e", 0.0158, 0.5017, 0.8919], ["F", "4e", 0.0212, 0.6812, 0.7089], ["F", "4e", 0.0411, 0.6705, 0.5331], ["F", "4e", 0.3035, 0.1735, 0.2429], ["F", "4e", 0.3063, 0.5193, 0.4139], ["F", "4e", 0.3001, 0.5359, 0.2344], ["F", "4e", 0.3097, 0.1839, 0.0664], ["F", "4e", 0.3434, 0.5678, 0.0429], ["F", "4e", 0.362, 0.6542, 0.8409], ["F", "4e", 0.4061, 0.6482, 0.6529]], "relaxed_in": "r²SCAN", "starting_structure": "a guess, made by putting other elements into another crystal's structure, and relaxing or resizing it with learned potentials"}, "values": {"filled_shells": {"Rh 4d": {"electrons_per_atom": 7.1, "centre_eV": -1.99, "lower_mark_eV": -6.2, "upper_mark_eV": -0.1}, "F 2p": {"electrons_per_atom": 5.6, "centre_eV": -4.36, "lower_mark_eV": -6.1, "upper_mark_eV": -2.6}}, "shares_within_0.3_eV_of_the_valence_band_top_percent": {"Rh 4d": 73, "F 2p": 25, "Sr 4d": 1, "the rest": 1}, "shares_within_0.3_eV_of_the_conduction_band_bottom_percent": {"Rh 4d": 69, "F 2p": 24, "Sr 4d": 1, "the rest": 6}, "shares_of_the_highest_filled_state_percent": {"Rh 4d": 71, "F 2p": 28, "the rest": 1}, "shares_of_the_lowest_empty_state_percent": {"Rh 4d": 70, "F 2p": 22, "Sr 4d": 2, "the rest": 6}}, "ground_state": {"method": "r²SCAN", "program": "our DFT code", "energy_above_hull_meV_per_atom": 1, "magnetic_order": "none"}, "run_times": {"this_property": ["Our DFT code, r²SCAN single point with density of states, 2 runs (56 atoms, 48 k-points, 256-point k-mesh for the density of states): 3.9 to 4.0 min each on 16 vCPUs (AMD EPYC).", "Of these, the runs added for the analysis of the shells (methods run: r²SCAN) used 64 vCPU-minutes.", "Of these, the runs added for the analysis of the band edges (methods run: r²SCAN) used 62 vCPU-minutes.", "A calculation may also rest on runs that weren't added for it."]}}